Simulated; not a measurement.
{"formula": "Sr3ZnO4", "space_group": "Cmmm", "property": "dielectric response", "method": {"name": "r²SCAN perturbation theory, at 0 K", "program": "dft", "known_error": "In our tests against measurements, in r²SCAN, electronic permittivities of main-group and closed-shell compounds were typically 4% too high (65 crystals)."}, "notes": ["The indices and the reflectance, at normal incidence, hold well below the gap and above the vibrations, and the polarisability is by Clausius and Mossotti's relation. A single permittivity is a mean over directions, and the single index and the reflectance follow from the mean electronic permittivity. The principal indices are listed lowest first, and the birefringence is their spread.", "Tensors have x along a and y in the plane of a and b, and a Born tensor is that of the atom at its site's listed position, with a row for each direction of the field. An element's sites are numbered in the structure's order.", "The listed frequencies are harmonic, at Γ and transverse, with each degenerate set given once, and a negative one is imaginary. Stability away from Γ wasn't calculated.", "The remaining notes are on the crystal's structure and ground state.", "The gap in r²SCAN is typically 20 to 30% too narrow, by our tests."], "structure": {"cell": {"a": 6.946, "b": 10.49, "c": 3.414}, "sites": [["Sr", "2a", 0, 0, 0], ["Sr", "4f", 0.25, 0.25, 0.5], ["Zn", "2b", 0.5, 0, 0], ["O", "4h", 0.2903, 0, 0.5], ["O", "4i", 0, 0.2312, 0]], "relaxed_in": "r²SCAN", "starting_structure": "a guess, made by putting other elements into a known structure and scaling its cell"}, "values": {"static_permittivity": null, "electronic_permittivity": 3.97, "ionic_permittivity": null, "refractive_index": 1.99, "principal_refractive_indices": [1.979, 1.98, 2.021], "birefringence": 0.042, "reflectance_below_the_gap": 0.11, "electronic_polarisability_Å3_per_formula_unit": 14.8, "static_permittivity_tensor": null, "electronic_permittivity_tensor": [[3.91, 0, 0], [0, 3.92, 0], [0, 0, 4.08]], "born_charges_e": [{"site": "Sr1", "mean": 2.56, "tensor": [[2.67, 0, 0], [0, 2.74, 0], [0, 0, 2.27]]}, {"site": "Sr2", "mean": 2.42, "tensor": [[2.54, -0.11, 0], [-0.08, 2.23, 0], [0, 0, 2.48]]}, {"site": "Zn", "mean": 2.33, "tensor": [[2.18, 0, 0], [0, 2.01, 0], [0, 0, 2.8]]}, {"site": "O1", "mean": -2.34, "tensor": [[-2.45, 0, 0], [0, -2.08, 0], [0, 0, -2.49]]}, {"site": "O2", "mean": -2.52}], "infrared_active_frequencies_cm-1": [-85, -85, 58, 99, 112, 150, 156, 170, 221, 222, 266, 335, 344, 345], "permittivity_that_each_adds": null, "other_optical_frequencies_cm-1": [-74, 141, 266, 302, 374, 423, 497], "highest_polar_longitudinal_frequency_cm-1": 512}, "ground_state": {"method": "r²SCAN", "program": "dft", "energy_above_hull_meV_per_atom": 192, "magnetic_order": "none"}, "notes_on_the_results": {"notes": ["The static permittivity is too unsure to count as a result. A vibration at Γ is imaginary, at 85i cm⁻¹, so in r²SCAN the crystal would distort, unless zero-point motion or heat holds it. The ions' response holds only at a minimum. Moving the atoms along the vibration at 85i cm⁻¹ would lower the space group to Amm2. From the electrons and the real vibrations alone, the static permittivity would be 30.8 along a, 14.8 along b and 20.8 along c, with a mean of 22.1. That leaves out a polar vibration that came out imaginary or at zero, so a real crystal's value may be far higher for a field along that vibration's dipole.", "The lowest optical vibration's kinetic energy is 60% Zn, 25% O and 15% Sr, and the highest one's 100% O.", "By site, the lowest vibration's kinetic energy is 60% Zn and 25% O2.", "The structure's symmetry forbids piezoelectricity."]}, "run_times": {"this_property": ["r²SCAN DFPT Γ-point phonons, permittivity and Born charges with their ground state (8 atoms, 120 k-points, further k-points of its own for the field's response): 22 s on 16 vCPUs (AMD EPYC)."]}}